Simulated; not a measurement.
{"material": "R-3m Bi₃Se₄(0001) on Fm-3m HfO₂(111)", "family": "metals on semiconductors and insulators", "design": {"substrate": "HfO2 Fm-3m", "film": "Bi3Se4", "fit": 1}, "method": "One abrupt interface between two stoichiometric slabs in vacuum, at 0 K, with the film strained to the substrate. Indices are on the axes of each space group's standard setting. Each crystal was relaxed beforehand in r²SCAN+rVV10 in VASP. The learned potential PET-MAD ranked its faces and endings, and with D3 chose the arrangement, and but for magnetic metals and some other magnets set the film's thinning and inner displacements and each slab's far face, which DFT holds as they are. r²SCAN+rVV10 in our DFT code (PAW, 480 eV, dipole correction) relaxed up to 6 Å on each side of the interface, and the same atoms of each slab alone, for up to three pairs of endings. The values are those of the pair with the highest work of separation less the cost of its two cuts, which is the potential's less what the bare slabs gain in DFT. Band edges are those of the unstrained bulk crystals in HSE06, plus any spin–orbit shift from r²SCAN in VASP, lined up by the atoms' potentials in each slab's middle, and followed to the interface along any field there.", "check_against_measurements": {"summary": "The barriers were compared with published measurements on 249 pairs, whatever face was measured and with a pair's two barriers related by its measured gap, and were 0.45 eV off for electrons and 0.53 for holes (root mean square), with the largest misses on wide gaps. Their differences between two substrates under one metal beat predicting none, though for electrons only narrowly without the gaps of over 5 eV, but those between two metals on one substrate didn't: they were 0.44 eV off against 0.38, though 70% of those measured at 0.2 eV or more had the right sign. The works were compared with those of 62 pairs, mostly from liquid drops on ceramics or glass and then raised by 28% (the median by which the solid metals' calculated surface energies exceed their liquids' measured surface tensions), and were 0.76 J/m² too high on average, most of all on nitrides, SiC and diamond, and their differences were worse than predicting none (1.04 against 0.54 J/m²). The dipole is unchecked. Where two metals' barriers were calculated to differ by 0.65 eV or more, the measured difference was typically a third of that, so a ranking of metals is the calculation's, and may not hold in real contacts. The 25 electron barriers that were calculated at 0.6 eV or less, with 1.5 eV or more for holes, were 0.5 eV too low on average. About a fifth of the library was added after this comparison: most of its magnets, ordered alloys and semimetals, every crystal of over 24 atoms, and those with Pr, Nd or a noble gas. Eleven electron barriers with those metals, seven of them Cr's, were then 0.77 eV off, or 0.43 without Cr on BN, which was 2.2 eV too low. Three more were stopped unfinished.", "properties": {"electron barrier": {"bar": "missed, with an error in a change of substrate of 0.63 eV, against a bar of 0.40 and 1.31 for predicting no change", "least_change_taken_as_resolved": "0.65 eV"}, "hole barrier": {"bar": "missed, with an error in a change of substrate of 0.80 eV, against a bar of 0.40 and 1.71 for predicting no change", "least_change_taken_as_resolved": "0.8 eV"}}, "failed": {"a barrier's change between two metals on one substrate": "an error of 0.44 eV, against a bar of 0.40 and 0.38 for predicting no change", "work of separation": "an error in a change of 1.04 J/m², against a bar of 0.45 and 0.54 for predicting no change"}}, "known_limit": "Against measurements of liquid metals on crystals with a gap, this method's works of separation did worse than predicting no change. They are those of ideal, clean faces, and can be many times the measured ones, above all on diamond, SiC and nitrides. Our DFT code often warns that a k-mesh, which is shifted off Γ, lacks the crystal's symmetry. For 107 bulk crystals with that warning, the HSE06 gaps were within 0.1 eV of VASP's. Its effect on the slabs is untested.", "warnings": ["Nothing tests how far the two crystals would react in time, or whether this interface could be grown. Other faces, endings or oxygen contents can give very different values."], "substrate": {"formula": "HfO2", "space_group": "Fm-3m", "lattice_lengths_A": [5.038, 5.038, 5.038], "face": "(111)", "cells_in_the_ending": 1, "outer_planes_before_relaxing": "O, Hf at 0.7 Å, O at 1.5 Å, O at 2.9 Å", "on_the_relaxed_bare_face": "each element's outermost atom lies at a depth of 0.0 Å for O and 0.8 Å for Hf", "hse06_gap_eV": 5.43, "r2scan_rvv10_gap_without_spin_orbit_coupling_eV": 4.29, "spin_orbit_coupling_included": true, "bare_ionisation_energy_eV": 7.86, "bare_electron_affinity_eV": 2.43}, "film": {"formula": "Bi3Se4", "space_group": "R-3m", "lattice_lengths_A": [4.327, 4.327, 37.874], "face": "(0001)", "cells_in_the_ending": 1, "outer_planes_before_relaxing": "Se, Bi at 1.4 Å", "on_the_relaxed_bare_face": "each element's outermost atom lies at a depth of 0.0 Å for Se and 1.5 Å for Bi", "note": "The lattice lengths are the unstrained crystal's, and the bare levels the strained film's.", "bare_work_function_eV": 4.36}, "fit": "3 cells of Bi₃Se₄(0001) on 4 of HfO₂(111), with [1-100] along [10-1], in 44.0 Å² and 105 atoms; the film is strained by −4.9% and −4.9% in the plane and +7.6% along its normal", "values": {"electron_barrier_eV": 1.98, "hole_barrier_eV": 3.45, "work_of_separation_J_per_m2": 0.3, "shortest_distance_across_A": 3.14, "interface_dipole_eV": -0.05}, "standard_errors": {}, "definitions": {"electron_barrier_eV": "The substrate's conduction edge less the Fermi level.", "hole_barrier_eV": "The Fermi level less the substrate's valence edge.", "work_of_separation_J_per_m2": "The energy to part the interface into two relaxed slabs, with the film still strained.", "shortest_distance_across_A": "The shortest distance between an atom of the substrate and one of the film.", "interface_dipole_eV": "How far joining raises the film's levels against the substrate's, from where a common vacuum level puts them."}, "search": ["the learned potential PET-MAD, with D3's dispersion, relaxed 32 placings, and has a work of separation of 0.34 J/m² for this one", "HfO₂ ends, before relaxing and in one cell of its face, in O, Hf at 0.7 Å, O at 1.5 Å, O at 2.9 Å", "Bi₃Se₄ ends, before relaxing and in one cell of its face, in Se, Bi at 1.4 Å"], "other_endings": [], "bonding": "shortest distance across 3.14 Å (Se–O, the film's atom first); contacts within 1.17 times their covalent radii and 0.7 Å of both atoms' shortest: none", "structure": {"cell_A": [[7.125, 0.0, 0.0], [-3.562, 6.17, 0.0], [0.0, 0.0, 46.08]], "symbols": "O Hf O O Hf O O Hf O O Hf O O Hf O O Hf O O Hf O O Hf O O Hf O O Hf O O Hf O O Hf O O Hf O O Hf O O Hf O O Hf O O Hf O O Hf O O Hf O O Hf O O Hf O O Hf O O Hf O O Hf O O Hf O O Hf O O Hf O O Hf O Se Bi Se Bi Se Bi Se Se Bi Se Bi Se Bi Se Se Bi Se Bi Se Bi Se", "substrate_atoms": 84, "positions_from_the_learned_potential_A": [[0.0, 2.06, 6.71], [3.56, 6.16, 7.5], [1.78, 1.03, 8.24], [3.56, 6.17, 9.64], [1.78, 1.03, 10.38], [-0.0, 2.06, 11.11], [1.78, 1.03, 12.58], [0.0, 2.06, 13.3], [-0.0, 0.0, 14.03], [0.0, 2.06, 15.48], [-0.0, 0.0, 16.21], [1.78, 1.03, 16.94], [-0.0, 0.0, 18.39], [1.78, 1.03, 19.12], [0.0, 2.06, 19.85], [1.79, 1.01, 21.34], [-0.01, 2.06, 22.03], [7.08, 0.02, 22.79], [0.06, 2.06, 24.22], [0.01, 0.02, 24.9], [1.8, 0.99, 25.77], [-1.78, 5.14, 6.71], [5.34, 3.08, 7.5], [0.0, 4.11, 8.24], [5.34, 3.08, 9.64], [-0.01, 4.11, 10.38], [-1.78, 5.14, 11.11], [-0.0, 4.11, 12.58], [-1.78, 5.14, 13.3], [-1.78, 3.09, 14.03], [-1.78, 5.14, 15.48], [-1.78, 3.09, 16.21], [-0.0, 4.11, 16.94], [-1.78, 3.09, 18.39], [-0.0, 4.11, 19.12], [-1.78, 5.14, 19.85], [-0.02, 4.12, 21.32], [-1.78, 5.14, 22.02], [5.36, 3.06, 22.82], [-1.81, 5.17, 24.16], [-1.78, 3.1, 24.92], [-0.07, 4.15, 25.74], [3.56, 2.06, 6.71], [-0.0, 6.16, 7.5], [5.34, 1.03, 8.24], [0.0, 6.17, 9.64], [5.34, 1.03, 10.38], [3.56, 2.06, 11.11], [5.34, 1.03, 12.58], [3.56, 2.06, 13.3], [3.56, 0.0, 14.03], [3.56, 2.06, 15.48], [3.56, 0.0, 16.21], [5.34, 1.03, 16.94], [3.56, 0.0, 18.39], [5.34, 1.03, 19.12], [3.56, 2.06, 19.85], [5.33, 1.04, 21.3], [3.57, 2.05, 22.03], [0.04, 6.16, 22.81], [3.52, 2.06, 24.19], [-0.02, 6.16, 24.92], [5.36, 1.06, 25.7], [1.78, 5.14, 6.71], [1.78, 3.08, 7.5], [3.56, 4.11, 8.24], [1.78, 3.08, 9.64], [3.56, 4.11, 10.38], [1.78, 5.14, 11.11], [3.56, 4.11, 12.58], [1.78, 5.14, 13.3], [1.78, 3.09, 14.03], [1.78, 5.14, 15.48], [1.78, 3.09, 16.21], [3.56, 4.11, 16.94], [1.78, 3.09, 18.39], [3.56, 4.11, 19.12], [1.78, 5.14, 19.85], [3.59, 4.11, 21.33], [1.78, 5.15, 22.04], [1.78, 3.11, 22.76], [1.8, 5.11, 24.24], [1.81, 3.08, 24.89], [3.6, 4.08, 25.76], [4.36, 1.04, 39.37], [-0.38, 1.04, 37.83], [-1.58, 3.11, 35.72], [0.8, 3.11, 33.95], [-0.42, 1.07, 32.18], [-1.58, 3.12, 30.03], [0.85, 3.08, 28.53], [0.8, 3.1, 39.37], [3.18, 3.1, 37.83], [1.98, 5.16, 35.72], [-2.76, 5.16, 33.95], [3.2, 3.13, 32.18], [2.0, 5.17, 30.06], [-2.75, 5.23, 28.53], [-2.77, 5.16, 39.37], [-0.38, 5.16, 37.83], [1.98, 1.05, 35.72], [4.36, 1.05, 33.95], [-0.38, 5.13, 32.18], [1.98, 1.05, 30.11], [4.3, 1.04, 28.55]], "relaxed_positions_A": [[0.0, 2.06, 6.71], [3.56, 6.16, 7.5], [1.78, 1.03, 8.24], [3.56, 6.17, 9.64], [1.78, 1.03, 10.38], [-0.0, 2.06, 11.11], [1.78, 1.03, 12.58], [0.0, 2.06, 13.3], [0.0, 0.0, 14.03], [0.0, 2.06, 15.48], [0.0, 0.0, 16.21], [1.78, 1.03, 16.94], [0.0, 0.0, 18.39], [1.78, 1.03, 19.12], [0.0, 2.06, 19.85], [1.79, 1.01, 21.34], [-0.0, 2.06, 22.05], [7.08, 0.01, 22.78], [0.06, 2.06, 24.2], [0.01, 0.01, 24.92], [1.8, 0.99, 25.75], [-1.78, 5.14, 6.71], [5.34, 3.08, 7.5], [0.0, 4.11, 8.24], [5.34, 3.08, 9.64], [-0.01, 4.11, 10.38], [-1.78, 5.14, 11.11], [0.0, 4.11, 12.58], [-1.78, 5.14, 13.3], [-1.78, 3.09, 14.03], [-1.78, 5.14, 15.48], [-1.78, 3.09, 16.21], [0.0, 4.11, 16.94], [-1.78, 3.09, 18.39], [0.0, 4.11, 19.12], [-1.78, 5.14, 19.85], [-0.03, 4.12, 21.31], [-1.78, 5.14, 22.04], [5.35, 3.06, 22.82], [-1.8, 5.17, 24.15], [-1.78, 3.09, 24.93], [-0.07, 4.14, 25.7], [3.56, 2.06, 6.71], [-0.0, 6.16, 7.5], [5.34, 1.03, 8.24], [0.0, 6.17, 9.64], [5.34, 1.03, 10.38], [3.56, 2.06, 11.11], [5.34, 1.03, 12.58], [3.56, 2.06, 13.3], [3.56, 0.0, 14.03], [3.56, 2.06, 15.48], [3.56, 0.0, 16.21], [5.34, 1.03, 16.94], [3.56, 0.0, 18.39], [5.34, 1.03, 19.12], [3.56, 2.06, 19.85], [5.34, 1.04, 21.3], [3.57, 2.05, 22.05], [0.04, 6.16, 22.8], [3.51, 2.06, 24.18], [-0.02, 6.16, 24.93], [5.36, 1.05, 25.65], [1.78, 5.14, 6.71], [1.78, 3.08, 7.5], [3.56, 4.11, 8.24], [1.78, 3.08, 9.64], [3.56, 4.11, 10.38], [1.78, 5.14, 11.11], [3.56, 4.11, 12.58], [1.78, 5.14, 13.3], [1.78, 3.09, 14.03], [1.78, 5.14, 15.48], [1.78, 3.09, 16.21], [3.56, 4.11, 16.94], [1.78, 3.09, 18.39], [3.56, 4.11, 19.12], [1.78, 5.14, 19.85], [3.59, 4.11, 21.32], [1.78, 5.14, 22.06], [1.78, 3.11, 22.75], [1.79, 5.1, 24.23], [1.8, 3.07, 24.91], [3.6, 4.09, 25.71], [4.35, 1.04, 39.42], [-0.39, 1.05, 37.87], [-1.59, 3.11, 35.76], [0.79, 3.11, 33.99], [-0.42, 1.07, 32.22], [-1.58, 3.11, 30.1], [0.87, 3.08, 28.58], [0.79, 3.1, 39.42], [3.17, 3.1, 37.87], [1.97, 5.16, 35.76], [-2.77, 5.16, 33.99], [3.21, 3.14, 32.2], [1.98, 5.15, 30.11], [-2.75, 5.23, 28.6], [-2.77, 5.16, 39.42], [-0.39, 5.16, 37.87], [1.97, 1.05, 35.76], [4.35, 1.05, 33.99], [-0.38, 5.14, 32.21], [1.98, 1.05, 30.16], [4.3, 1.04, 28.61]], "largest_force_eV_per_A": 0.011}, "run_times": ["structure search with the learned potential PET-MAD and D3 (105 atoms): 186 s on 16 vCPUs (AMD EPYC).", "r²SCAN+rVV10 potentials and edges of a bulk crystal in our DFT code (3 atoms): 7 s on 16 vCPUs (Intel Xeon).", "HSE06 band edges of a bulk crystal in our DFT code (3 atoms): 8 s on 16 vCPUs (Intel Xeon).", "r²SCAN+rVV10 relaxation of a slab in our DFT code, 3 runs (21 to 105 atoms): 25 to 1,046 s each on 16 vCPUs (AMD EPYC).", "r²SCAN+rVV10 single point of a slab in our DFT code, 3 runs (21 to 105 atoms): 35 to 350 s each on 16 vCPUs (AMD EPYC, Intel Xeon)."]}